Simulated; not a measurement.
{"series": "Al at the Σ3 (112)[1-10] symmetric tilt boundary of fcc metals", "what_changes": "the host", "about": "These values are gathered from the members' own records, and the series may have further members that aren't given here. A pair of members is compared in the methods that have both. The methods disagree on it if two put it in opposite orders, each by more than any stated margin, and it's otherwise too close to tell if one is within that margin. Signs are counted likewise. A percentage is null where the mean size is within the margin. Agreement between methods doesn't show that they're right.", "quantities": [{"quantity": "segregation energy, in eV: the guest's lowest form at the boundary less its lowest in the bulk, so negative where it's bound", "methods_and_checks": ["r²SCAN relaxations, from a learned potential's search, with the other methods as single points on those structures, scaled to their own lattices. They're at 0 K, with one guest in a small periodic cell. In our tests on 14 cases in metals, twice the area moved the lowest segregation energy by 0.04 eV on average (6% of the mean size, and at most 0.20 eV), and the change in the work of separation by 0.05 eV on average (5% of the mean size, and at most 0.39 eV). Harder searches on other potentials found a form over 0.05 eV lower, in the bulk or at the boundary, in none of 40 random cases, and on the faces in 1 of 40. This sort missed its lab check, of segregation energies in metals. Differences between guests' enthalpies in one metal were off by 0.43 eV, or 139% of their measured size. The median of three of our higher-energy boundaries stood for a polycrystal. Ours is the lowest site's energy at 0 K, while a measurement is made hot, and averages over many sites."], "members": [{"member": "Cu", "r²SCAN": -0.09, "PBEsol": -0.11, "RPBE": -0.05}, {"member": "Rh", "r²SCAN": -0.09, "PBEsol": -0.12, "RPBE": -0.09}, {"member": "Ir", "r²SCAN": -0.08, "PBEsol": -0.1, "RPBE": -0.08}], "agreement": {"margin": 0.05, "all methods": {"on_each_member's_sign": {"agree": 2, "disagree": 0, "too_close_to_tell": 1}, "on_each_pair's_order": {"agree": 0, "disagree": 0, "too_close_to_tell": 3}}, "PBEsol against r²SCAN": {"on_each_member's_sign": {"agree": 3, "disagree": 0}, "on_each_pair's_order": {"agree": 0, "disagree": 0, "too_close_to_tell": 3}, "mean_difference": -0.0233, "mean_absolute_difference_as_percent_of_the_mean_size": 26.9, "mean_absolute_difference_in_changes_between_members_as_percent_of_their_mean_size": null}, "RPBE against r²SCAN": {"on_each_member's_sign": {"agree": 2, "disagree": 0, "too_close_to_tell": 1}, "on_each_pair's_order": {"agree": 0, "disagree": 0, "too_close_to_tell": 3}, "mean_difference": 0.0133, "mean_absolute_difference_as_percent_of_the_mean_size": 15.4, "mean_absolute_difference_in_changes_between_members_as_percent_of_their_mean_size": null}}}, {"quantity": "change in the ideal work of separation, in eV for each guest, when the boundary is parted into two free faces, with the guest in its lowest form on or just under either face", "methods_and_checks": ["r²SCAN relaxations, from a learned potential's search, with the other methods as single points on those structures, scaled to their own lattices. They're at 0 K, with one guest in a small periodic cell. In our tests on 14 cases in metals, twice the area moved the lowest segregation energy by 0.04 eV on average (6% of the mean size, and at most 0.20 eV), and the change in the work of separation by 0.05 eV on average (5% of the mean size, and at most 0.39 eV). Harder searches on other potentials found a form over 0.05 eV lower, in the bulk or at the boundary, in none of 40 random cases, and on the faces in 1 of 40. This sort passed its lab check, of the sign of a guest's effect on cohesion in metals. Most of those measurements are loose, and the size of the change is unchecked."], "members": [{"member": "Cu", "r²SCAN": -0.08, "PBEsol": -0.08, "RPBE": 0.02}, {"member": "Rh", "r²SCAN": -0.28, "PBEsol": -0.32, "RPBE": -0.19}, {"member": "Ir", "r²SCAN": -0.57, "PBEsol": -0.67, "RPBE": -0.4}], "agreement": {"margin": 0.05, "all methods": {"on_each_member's_sign": {"agree": 2, "disagree": 0, "too_close_to_tell": 1}, "on_each_pair's_order": {"agree": 3, "disagree": 0}}, "PBEsol against r²SCAN": {"on_each_member's_sign": {"agree": 3, "disagree": 0}, "on_each_pair's_order": {"agree": 3, "disagree": 0}, "mean_difference": -0.0467, "mean_absolute_difference_as_percent_of_the_mean_size": 15.1, "mean_absolute_difference_in_changes_between_members_as_percent_of_their_mean_size": 20.4}, "RPBE against r²SCAN": {"on_each_member's_sign": {"agree": 2, "disagree": 0, "too_close_to_tell": 1}, "on_each_pair's_order": {"agree": 3, "disagree": 0}, "mean_difference": 0.12, "mean_absolute_difference_as_percent_of_the_mean_size": 38.7, "mean_absolute_difference_in_changes_between_members_as_percent_of_their_mean_size": 16.3}}}]}